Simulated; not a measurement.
{"series": "Selective deposition: MoO₂Cl₂ [dichlorodioxomolybdenum] on a layer of BuNH₂ [butylamine] on each surface", "what_changes": "the surface", "about": "These values are gathered from the members' own records, and the series may have further members that aren't given here. A pair of members is compared in the methods that have both. The methods disagree on it if two put it in opposite orders, each by more than any stated margin, and it's otherwise too close to tell if one is within that margin. Signs are counted likewise. A percentage is null where the mean size is within the margin. Agreement between methods doesn't show that they're right.", "quantities": [{"quantity": "the whole precursor's adsorption energy on the full layer, in eV", "methods_and_checks": ["Plane-wave PAW DFT on slabs in the DFT code. Learned potentials proposed the structures, r²SCAN+rVV10 converged them, and any other method is a single point on those. Energies have no zero-point terms. Each member has the fastest of its searched reactions, by transition-state theory at 250 °C and 10 Pa, so the sort can change along the series. A product can fall back until its by-product leaves, or until a further step uses it up, which is assumed to take a second. An H atom that splits off an arriving molecule on a metal is assumed not to return. The layer is one packing in a small periodic cell, on an ideal slab, and a missing molecule repeats in every cell. A real layer has a range of gaps, and boundaries and dirt, and can spread aside to make room. A co-reactant can also change it, as by hydrolysing a silane's remaining ligands. So these numbers don't say whether a real film grows. No barrier in a layer has been checked against a measurement. Forty cases on layers were searched again, from another seed and with twice the effort. In r²SCAN+rVV10, 76 bound states moved by 0.06 eV on average (5% of the binding), and three were lower by 0.2 to 0.9 eV. 126 reactions' tops moved by 0.15 eV (13% of their mean distance from the gas's level): 12 were lower by 0.2 to 1.3 eV, and 14 higher by 0.2 to 1.0. So the fastest rate at 250 °C moved over a hundredfold on 17 of 75 faces. Both searches share their potentials and their rules for sites, and can miss the same path. These are calculated steps on ideal slabs, and no forecast of whether or where a film grows, even where the methods agree. A rule that we built on such steps called 22 of 50 published cases of selective deposition rightly (44%), where always saying “no selectivity” gets 25."], "members": [{"member": "amorphous Al₂O₃ with 7.2 OH per nm²", "r²SCAN+rVV10": -0.97, "rev-vdW-DF2": -0.77, "optB88-vdW": -0.98, "HSE06-D3(BJ)": -1.12, "ωB97M-V": -1.02}, {"member": "amorphous Si₃N₄ with 4.3 NH₂ and 4.3 NH per nm²", "r²SCAN+rVV10": -1.83, "rev-vdW-DF2": -1.63, "optB88-vdW": -1.85, "HSE06-D3(BJ)": -1.96}, {"member": "bare Mo(110)", "note": "It binds more strongly beyond a barrier to its entry. It's held by a transfer of charge, with no bond, and so this depends on its coverage.", "r²SCAN+rVV10": -0.73, "rev-vdW-DF2": -0.63, "optB88-vdW": -0.78}, {"member": "bare TiN(100)", "note": "It binds more strongly beyond a barrier to its entry.", "r²SCAN+rVV10": -0.65, "rev-vdW-DF2": -0.55, "optB88-vdW": -0.71}], "agreement": {"margin": 0.1, "all methods": {"on_each_member's_sign": {"agree": 4, "disagree": 0}, "on_each_pair's_order": {"agree": 5, "disagree": 0, "too_close_to_tell": 1}}, "rev-vdW-DF2 against r²SCAN+rVV10": {"on_each_member's_sign": {"agree": 4, "disagree": 0}, "on_each_pair's_order": {"agree": 5, "disagree": 0, "too_close_to_tell": 1}, "mean_difference": 0.15, "mean_absolute_difference_as_percent_of_the_mean_size": 14.4, "mean_absolute_difference_in_changes_between_members_as_percent_of_their_mean_size": 10.6}, "optB88-vdW against r²SCAN+rVV10": {"on_each_member's_sign": {"agree": 4, "disagree": 0}, "on_each_pair's_order": {"agree": 5, "disagree": 0, "too_close_to_tell": 1}, "mean_difference": -0.035, "mean_absolute_difference_as_percent_of_the_mean_size": 3.3, "mean_absolute_difference_in_changes_between_members_as_percent_of_their_mean_size": 4.8}, "HSE06-D3(BJ) against r²SCAN+rVV10": {"on_each_member's_sign": {"agree": 2, "disagree": 0}, "on_each_pair's_order": {"agree": 1, "disagree": 0}, "mean_difference": -0.14, "mean_absolute_difference_as_percent_of_the_mean_size": 10.0, "mean_absolute_difference_in_changes_between_members_as_percent_of_their_mean_size": 2.3}}}, {"quantity": "the energy of the fastest reaction's top on the full layer, from the reactants, in eV", "methods_and_checks": ["Plane-wave PAW DFT on slabs in the DFT code. Learned potentials proposed the structures, r²SCAN+rVV10 converged them, and any other method is a single point on those. Energies have no zero-point terms. Each member has the fastest of its searched reactions, by transition-state theory at 250 °C and 10 Pa, so the sort can change along the series. A product can fall back until its by-product leaves, or until a further step uses it up, which is assumed to take a second. An H atom that splits off an arriving molecule on a metal is assumed not to return. The layer is one packing in a small periodic cell, on an ideal slab, and a missing molecule repeats in every cell. A real layer has a range of gaps, and boundaries and dirt, and can spread aside to make room. A co-reactant can also change it, as by hydrolysing a silane's remaining ligands. So these numbers don't say whether a real film grows. No barrier in a layer has been checked against a measurement. Forty cases on layers were searched again, from another seed and with twice the effort. In r²SCAN+rVV10, 76 bound states moved by 0.06 eV on average (5% of the binding), and three were lower by 0.2 to 0.9 eV. 126 reactions' tops moved by 0.15 eV (13% of their mean distance from the gas's level): 12 were lower by 0.2 to 1.3 eV, and 14 higher by 0.2 to 1.0. So the fastest rate at 250 °C moved over a hundredfold on 17 of 75 faces. Both searches share their potentials and their rules for sites, and can miss the same path. These are calculated steps on ideal slabs, and no forecast of whether or where a film grows, even where the methods agree. A rule that we built on such steps called 22 of 50 published cases of selective deposition rightly (44%), where always saying “no selectivity” gets 25."], "members": [{"member": "amorphous Al₂O₃ with 7.2 OH per nm²", "note": "O–H* + MoO₂Cl₂ → O–MoO₂Cl* + HCl.", "r²SCAN+rVV10": -0.3, "rev-vdW-DF2": -0.11, "optB88-vdW": -0.29, "HSE06-D3(BJ)": -0.48, "ωB97M-V": -0.17}, {"member": "amorphous Si₃N₄ with 4.3 NH₂ and 4.3 NH per nm²", "note": "[C₄H₁₁N]* + MoO₂Cl₂ → [C₄H₁₁N]·MoO₂Cl₂, where the inhibitor's group is in square brackets.", "r²SCAN+rVV10": -1.08, "rev-vdW-DF2": -0.91, "optB88-vdW": -1.15, "HSE06-D3(BJ)": -1.23}, {"member": "bare Mo(110)", "note": "MoO₂Cl₂ → MoO₂Cl* + Cl*. Its top is a constrained structure, and no saddle. Somewhere on its path inhibitors have moved across the face, with no barrier calculated for that.", "r²SCAN+rVV10": 1.24, "rev-vdW-DF2": 1.71, "optB88-vdW": 1.48}, {"member": "bare TiN(100)", "note": "[C₄H₁₀N]* + MoO₂Cl₂ → Cl* + [C₄H₁₀N]MoO₂Cl*, where the inhibitor's group is in square brackets. Its top is a constrained structure, and no saddle.", "r²SCAN+rVV10": -0.5, "rev-vdW-DF2": 0.04, "optB88-vdW": -0.24}], "agreement": {"margin": 0.1, "all methods": {"on_each_member's_sign": {"agree": 3, "disagree": 0, "too_close_to_tell": 1}, "on_each_pair's_order": {"agree": 5, "disagree": 1}}, "rev-vdW-DF2 against r²SCAN+rVV10": {"on_each_member's_sign": {"agree": 3, "disagree": 0, "too_close_to_tell": 1}, "on_each_pair's_order": {"agree": 5, "disagree": 1}, "mean_difference": 0.343, "mean_absolute_difference_as_percent_of_the_mean_size": 43.9, "mean_absolute_difference_in_changes_between_members_as_percent_of_their_mean_size": 19.4}, "optB88-vdW against r²SCAN+rVV10": {"on_each_member's_sign": {"agree": 4, "disagree": 0}, "on_each_pair's_order": {"agree": 5, "disagree": 0, "too_close_to_tell": 1}, "mean_difference": 0.11, "mean_absolute_difference_as_percent_of_the_mean_size": 18.6, "mean_absolute_difference_in_changes_between_members_as_percent_of_their_mean_size": 17.0}, "HSE06-D3(BJ) against r²SCAN+rVV10": {"on_each_member's_sign": {"agree": 2, "disagree": 0}, "on_each_pair's_order": {"agree": 1, "disagree": 0}, "mean_difference": -0.165, "mean_absolute_difference_as_percent_of_the_mean_size": 23.9, "mean_absolute_difference_in_changes_between_members_as_percent_of_their_mean_size": 3.8}}}, {"quantity": "the whole precursor's adsorption energy on the layer with one molecule missing, in eV", "methods_and_checks": ["Plane-wave PAW DFT on slabs in the DFT code. Learned potentials proposed the structures, r²SCAN+rVV10 converged them, and any other method is a single point on those. Energies have no zero-point terms. Each member has the fastest of its searched reactions, by transition-state theory at 250 °C and 10 Pa, so the sort can change along the series. A product can fall back until its by-product leaves, or until a further step uses it up, which is assumed to take a second. An H atom that splits off an arriving molecule on a metal is assumed not to return. The layer is one packing in a small periodic cell, on an ideal slab, and a missing molecule repeats in every cell. A real layer has a range of gaps, and boundaries and dirt, and can spread aside to make room. A co-reactant can also change it, as by hydrolysing a silane's remaining ligands. So these numbers don't say whether a real film grows. No barrier in a layer has been checked against a measurement. Forty cases on layers were searched again, from another seed and with twice the effort. In r²SCAN+rVV10, 76 bound states moved by 0.06 eV on average (5% of the binding), and three were lower by 0.2 to 0.9 eV. 126 reactions' tops moved by 0.15 eV (13% of their mean distance from the gas's level): 12 were lower by 0.2 to 1.3 eV, and 14 higher by 0.2 to 1.0. So the fastest rate at 250 °C moved over a hundredfold on 17 of 75 faces. Both searches share their potentials and their rules for sites, and can miss the same path. These are calculated steps on ideal slabs, and no forecast of whether or where a film grows, even where the methods agree. A rule that we built on such steps called 22 of 50 published cases of selective deposition rightly (44%), where always saying “no selectivity” gets 25."], "members": [{"member": "amorphous Al₂O₃ with 7.2 OH per nm²", "r²SCAN+rVV10": -1.35, "rev-vdW-DF2": -1.06, "optB88-vdW": -1.24, "HSE06-D3(BJ)": -1.33, "ωB97M-V": -1.31}, {"member": "amorphous Si₃N₄ with 4.3 NH₂ and 4.3 NH per nm²", "r²SCAN+rVV10": -1.69, "rev-vdW-DF2": -1.48, "optB88-vdW": -1.67, "HSE06-D3(BJ)": -1.87}, {"member": "bare Mo(110)", "note": "It binds more strongly beyond a barrier to its entry. It's held by a transfer of charge, with no bond, and so this depends on its coverage.", "r²SCAN+rVV10": -0.98, "rev-vdW-DF2": -0.82, "optB88-vdW": -1.03}, {"member": "bare TiN(100)", "r²SCAN+rVV10": -4.92, "rev-vdW-DF2": -4.22, "optB88-vdW": -4.48}], "agreement": {"margin": 0.1, "all methods": {"on_each_member's_sign": {"agree": 4, "disagree": 0}, "on_each_pair's_order": {"agree": 6, "disagree": 0}}, "rev-vdW-DF2 against r²SCAN+rVV10": {"on_each_member's_sign": {"agree": 4, "disagree": 0}, "on_each_pair's_order": {"agree": 6, "disagree": 0}, "mean_difference": 0.34, "mean_absolute_difference_as_percent_of_the_mean_size": 15.2, "mean_absolute_difference_in_changes_between_members_as_percent_of_their_mean_size": 14.0}, "optB88-vdW against r²SCAN+rVV10": {"on_each_member's_sign": {"agree": 4, "disagree": 0}, "on_each_pair's_order": {"agree": 6, "disagree": 0}, "mean_difference": 0.13, "mean_absolute_difference_as_percent_of_the_mean_size": 6.9, "mean_absolute_difference_in_changes_between_members_as_percent_of_their_mean_size": 12.8}, "HSE06-D3(BJ) against r²SCAN+rVV10": {"on_each_member's_sign": {"agree": 2, "disagree": 0}, "on_each_pair's_order": {"agree": 1, "disagree": 0}, "mean_difference": -0.08, "mean_absolute_difference_as_percent_of_the_mean_size": 6.6, "mean_absolute_difference_in_changes_between_members_as_percent_of_their_mean_size": 58.8}}}, {"quantity": "the energy of the fastest reaction's top on the layer with one molecule missing, from the reactants, in eV", "methods_and_checks": ["Plane-wave PAW DFT on slabs in the DFT code. Learned potentials proposed the structures, r²SCAN+rVV10 converged them, and any other method is a single point on those. Energies have no zero-point terms. Each member has the fastest of its searched reactions, by transition-state theory at 250 °C and 10 Pa, so the sort can change along the series. A product can fall back until its by-product leaves, or until a further step uses it up, which is assumed to take a second. An H atom that splits off an arriving molecule on a metal is assumed not to return. The layer is one packing in a small periodic cell, on an ideal slab, and a missing molecule repeats in every cell. A real layer has a range of gaps, and boundaries and dirt, and can spread aside to make room. A co-reactant can also change it, as by hydrolysing a silane's remaining ligands. So these numbers don't say whether a real film grows. No barrier in a layer has been checked against a measurement. Forty cases on layers were searched again, from another seed and with twice the effort. In r²SCAN+rVV10, 76 bound states moved by 0.06 eV on average (5% of the binding), and three were lower by 0.2 to 0.9 eV. 126 reactions' tops moved by 0.15 eV (13% of their mean distance from the gas's level): 12 were lower by 0.2 to 1.3 eV, and 14 higher by 0.2 to 1.0. So the fastest rate at 250 °C moved over a hundredfold on 17 of 75 faces. Both searches share their potentials and their rules for sites, and can miss the same path. These are calculated steps on ideal slabs, and no forecast of whether or where a film grows, even where the methods agree. A rule that we built on such steps called 22 of 50 published cases of selective deposition rightly (44%), where always saying “no selectivity” gets 25."], "members": [{"member": "amorphous Al₂O₃ with 7.2 OH per nm²", "note": "O–H* + MoO₂Cl₂ → O–MoO₂Cl* + HCl.", "r²SCAN+rVV10": -0.57, "rev-vdW-DF2": -0.37, "optB88-vdW": -0.55, "HSE06-D3(BJ)": -0.7, "ωB97M-V": -0.46}, {"member": "amorphous Si₃N₄ with 4.3 NH₂ and 4.3 NH per nm²", "note": "N–H* + MoO₂Cl₂ → N–MoO₂Cl* + HCl, at another place. Its top is a constrained structure, and no saddle. Its products apart lie higher still.", "r²SCAN+rVV10": -1.1, "rev-vdW-DF2": -0.93, "optB88-vdW": -1.11, "HSE06-D3(BJ)": -1.34}, {"member": "bare Mo(110)", "note": "MoO₂Cl₂ → MoOCl₂* + O*. Its top is a constrained structure, and no saddle. Somewhere on its path other bonds changed too, or an inhibitor was pushed up.", "r²SCAN+rVV10": -0.83, "rev-vdW-DF2": -0.51, "optB88-vdW": -0.81}, {"member": "bare TiN(100)", "note": "[C₄H₁₀N]* + MoO₂Cl₂ → Cl* + [C₄H₁₀N]MoO₂Cl, where the inhibitor's group is in square brackets. It rises to its products."}], "agreement": {"margin": 0.1, "all methods": {"on_each_member's_sign": {"agree": 3, "disagree": 0}, "on_each_pair's_order": {"agree": 3, "disagree": 0}}, "rev-vdW-DF2 against r²SCAN+rVV10": {"on_each_member's_sign": {"agree": 3, "disagree": 0}, "on_each_pair's_order": {"agree": 3, "disagree": 0}, "mean_difference": 0.23, "mean_absolute_difference_as_percent_of_the_mean_size": 27.6, "mean_absolute_difference_in_changes_between_members_as_percent_of_their_mean_size": 28.3}, "optB88-vdW against r²SCAN+rVV10": {"on_each_member's_sign": {"agree": 3, "disagree": 0}, "on_each_pair's_order": {"agree": 3, "disagree": 0}, "mean_difference": 0.01, "mean_absolute_difference_as_percent_of_the_mean_size": 2.0, "mean_absolute_difference_in_changes_between_members_as_percent_of_their_mean_size": 5.7}, "HSE06-D3(BJ) against r²SCAN+rVV10": {"on_each_member's_sign": {"agree": 2, "disagree": 0}, "on_each_pair's_order": {"agree": 1, "disagree": 0}, "mean_difference": -0.185, "mean_absolute_difference_as_percent_of_the_mean_size": 22.2, "mean_absolute_difference_in_changes_between_members_as_percent_of_their_mean_size": 20.8}}}]}